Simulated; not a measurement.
{"material": "Cmc2₁ WP₂(010) on I4/mcm CsN₃(101)", "family": "metals on semiconductors and insulators", "design": {"substrate": "CsN3", "film": "WP2", "fit": 1}, "method": "One abrupt interface between two stoichiometric slabs in vacuum, at 0 K, with the film strained to the substrate. Indices are on the axes of each space group's standard setting. Each crystal was relaxed beforehand in r²SCAN+rVV10 in VASP. The learned potential PET-MAD ranked its faces and endings, and with D3 chose the arrangement, and but for magnetic metals and some other magnets set the film's thinning and inner displacements and each slab's far face, which DFT holds as they are. r²SCAN+rVV10 in our DFT code (PAW, 480 eV, dipole correction) relaxed up to 6 Å on each side of the interface, and the same atoms of each slab alone, for up to three pairs of endings. The values are those of the pair with the highest work of separation less the cost of its two cuts, which is the potential's less what the bare slabs gain in DFT. Band edges are those of the unstrained bulk crystals in HSE06, plus any spin–orbit shift from r²SCAN in VASP, lined up by the atoms' potentials in each slab's middle, and followed to the interface along any field there.", "check_against_measurements": {"summary": "The barriers were compared with published measurements on 249 pairs, whatever face was measured and with a pair's two barriers related by its measured gap, and were 0.45 eV off for electrons and 0.53 for holes (root mean square), with the largest misses on wide gaps. Their differences between two substrates under one metal beat predicting none, though for electrons only narrowly without the gaps of over 5 eV, but those between two metals on one substrate didn't: they were 0.44 eV off against 0.38, though 70% of those measured at 0.2 eV or more had the right sign. The works were compared with those of 62 pairs, mostly from liquid drops on ceramics or glass and then raised by 28% (the median by which the solid metals' calculated surface energies exceed their liquids' measured surface tensions), and were 0.76 J/m² too high on average, most of all on nitrides, SiC and diamond, and their differences were worse than predicting none (1.04 against 0.54 J/m²). The dipole is unchecked. Where two metals' barriers were calculated to differ by 0.65 eV or more, the measured difference was typically a third of that, so a ranking of metals is the calculation's, and may not hold in real contacts. The 25 electron barriers that were calculated at 0.6 eV or less, with 1.5 eV or more for holes, were 0.5 eV too low on average. About a fifth of the library was added after this comparison: most of its magnets, ordered alloys and semimetals, every crystal of over 24 atoms, and those with Pr, Nd or a noble gas. Eleven electron barriers with those metals, seven of them Cr's, were then 0.77 eV off, or 0.43 without Cr on BN, which was 2.2 eV too low. Three more were stopped unfinished.", "properties": {"electron barrier": {"bar": "missed, with an error in a change of substrate of 0.63 eV, against a bar of 0.40 and 1.31 for predicting no change", "least_change_taken_as_resolved": "0.65 eV"}, "hole barrier": {"bar": "missed, with an error in a change of substrate of 0.80 eV, against a bar of 0.40 and 1.71 for predicting no change", "least_change_taken_as_resolved": "0.8 eV"}}, "failed": {"a barrier's change between two metals on one substrate": "an error of 0.44 eV, against a bar of 0.40 and 0.38 for predicting no change", "work of separation": "an error in a change of 1.04 J/m², against a bar of 0.45 and 0.54 for predicting no change"}}, "known_limit": "Against measurements of liquid metals on crystals with a gap, this method's works of separation did worse than predicting no change. They are those of ideal, clean faces, and can be many times the measured ones, above all on diamond, SiC and nitrides. Our DFT code often warns that a k-mesh, which is shifted off Γ, lacks the crystal's symmetry. For 107 bulk crystals with that warning, the HSE06 gaps were within 0.1 eV of VASP's. Its effect on the slabs is untested.", "warnings": ["Nothing tests how far the two crystals would react in time, or whether this interface could be grown. Other faces, endings or oxygen contents can give very different values."], "caution": "Some of these results are doubtful; see the notes after them.", "substrate": {"formula": "CsN3", "space_group": "I4/mcm", "lattice_lengths_A": [6.496, 6.496, 7.977], "face": "(101)", "cells_in_the_ending": 2, "outer_planes_before_relaxing": "Cs, N₂ at 0.6 Å, N₂ at 1.3 Å, N₂ at 1.9 Å", "on_the_relaxed_bare_face": "each element's outermost atom lies at a depth of 0.0 Å for Cs and 0.2 Å for N", "hse06_gap_eV": 5.4, "r2scan_rvv10_gap_without_spin_orbit_coupling_eV": 4.51, "spin_orbit_coupling_included": true, "bare_ionisation_energy_eV": 5.17, "bare_electron_affinity_eV": -0.23}, "film": {"formula": "WP2", "space_group": "Cmc2_1", "lattice_lengths_A": [3.172, 11.144, 4.972], "face": "(010)", "cells_in_the_ending": 1, "outer_planes_before_relaxing": "P, WP at 1.3 Å", "on_the_relaxed_bare_face": "each element's outermost atom lies at a depth of 0.0 Å for P and 1.2 Å for W", "note": "The lattice lengths are the unstrained crystal's, and the bare levels the strained film's.", "bare_work_function_eV": 4.86}, "fit": "4 cells of WP₂(010) on 2 of CsN₃(101), with [100] along [010], in 66.8 Å² and 136 atoms; the film is strained by +3.5% and +2.4% in the plane and −1.3% along its normal", "values": {"electron_barrier_eV": 2.95, "hole_barrier_eV": 2.46, "work_of_separation_J_per_m2": 0.67, "shortest_distance_across_A": 2.23, "interface_dipole_eV": 2.15}, "standard_errors": {}, "definitions": {"electron_barrier_eV": "The substrate's conduction edge less the Fermi level.", "hole_barrier_eV": "The Fermi level less the substrate's valence edge.", "work_of_separation_J_per_m2": "The energy to part the interface into two relaxed slabs, with the film still strained.", "shortest_distance_across_A": "The shortest distance between an atom of the substrate and one of the film.", "interface_dipole_eV": "How far joining raises the film's levels against the substrate's, from where a common vacuum level puts them."}, "search": ["the learned potential PET-MAD, with D3's dispersion, relaxed 64 placings of 2 pairs of endings, and has a work of separation of 0.48 J/m² for this one", "CsN₃(101) is made neutral by a partly filled outer plane, and ends, before relaxing and in 2 cells of its face, in Cs, N₂ at 0.6 Å, N₂ at 1.3 Å, N₂ at 1.9 Å", "WP₂ ends, before relaxing and in one cell of its face, in P, WP at 1.3 Å"], "other_endings": ["in the same DFT with CsN₃ ending in N, N at 0.6 Å, N at 1.3 Å, Cs₂ at 1.9 Å, which ranks 0.12 J/m² behind: electron barrier 3.18 eV, hole barrier 2.22 eV, dipole +1.00 eV and work of separation 0.54 J/m², with a bare ionisation energy of 6.08 eV for CsN₃ and W–N nearest across (its joined cell's furthest atom, of N, moved 0.91 Å)"], "bonding": "shortest distance across 2.23 Å (W–N, the film's atom first); contacts within 1.17 times their covalent radii and 0.7 Å of both atoms' shortest: W–N 3.0 per nm² at 2.23–2.25 Å, P–Cs 3.0 per nm² at 3.36–3.48 Å, W–Cs 1.5 per nm² at 3.69 Å", "structure": {"cell_A": [[3.469, 5.493, 0.0], [-8.698, 5.493, 0.0], [0.0, 0.0, 50.4]], "symbols": "Cs N N N N N N Cs Cs N N N N N N Cs Cs N N N N N N Cs Cs N N N N N N Cs Cs N N N N N N Cs Cs N N N N N N Cs Cs N N N N N N Cs Cs N N N N N N Cs P W P P W P P W P P W P P W P P W P P W P P W P P W P P W P P W P P W P P W P P W P P W P P W P P W P P W P P W P P W P P W P P W P P W P P W P", "substrate_atoms": 64, "positions_from_the_learned_potential_A": [[-1.98, 1.71, 6.71], [0.88, 4.24, 7.02], [-4.17, 3.47, 7.61], [-1.69, 8.72, 8.2], [0.48, 3.57, 7.9], [-2.67, 8.48, 8.8], [0.05, 2.89, 8.77], [-4.85, 10.65, 9.33], [-2.33, 5.38, 9.31], [0.81, 6.29, 9.72], [-5.34, 6.15, 10.05], [-2.66, 1.73, 10.43], [-5.33, 7.17, 10.63], [-2.66, 2.66, 11.15], [-5.31, 8.18, 11.23], [0.38, 3.62, 11.85], [-2.23, 9.09, 11.9], [-7.83, 5.94, 12.47], [-1.75, 5.94, 12.47], [-2.64, 5.51, 13.12], [-0.03, 0.02, 13.12], [-3.54, 5.08, 13.77], [2.55, 5.08, 13.77], [-5.68, 7.43, 14.38], [-3.07, 1.94, 14.38], [-0.03, 2.87, 14.99], [-2.64, 8.36, 14.99], [-0.03, 3.86, 15.64], [-6.11, 3.86, 15.64], [-0.03, 4.85, 16.29], [-6.11, 4.85, 16.29], [-0.45, 0.29, 16.9], [-3.07, 5.78, 16.9], [-5.22, 8.13, 17.51], [-2.6, 2.63, 17.51], [-3.5, 2.21, 18.16], [-6.11, 7.7, 18.16], [-0.92, 7.27, 18.81], [-7.0, 7.27, 18.81], [-3.07, 9.62, 19.42], [-0.45, 4.13, 19.42], [2.59, 5.06, 20.03], [-3.5, 5.06, 20.03], [-0.88, 0.56, 20.68], [-3.5, 6.05, 20.68], [-0.87, 1.53, 21.33], [-3.49, 7.03, 21.32], [-6.49, 8.04, 21.94], [-3.89, 2.54, 21.95], [-5.94, 4.96, 22.59], [0.17, 5.01, 22.39], [-0.78, 4.56, 22.91], [-6.79, 4.4, 23.19], [-1.72, 4.12, 23.45], [-4.17, 9.35, 23.78], [-3.83, 6.41, 24.6], [-0.84, 0.67, 24.68], [-6.54, 6.84, 25.67], [-0.52, 7.62, 25.27], [-6.97, 7.87, 25.33], [-0.19, 7.75, 26.38], [1.24, 3.39, 24.94], [-3.28, 2.38, 27.49], [-1.06, 4.6, 26.31], [-0.33, 6.24, 43.69], [-1.81, 1.41, 42.37], [2.46, 4.47, 42.4], [0.25, 5.87, 40.68], [-2.24, 5.52, 40.51], [1.69, 4.96, 39.34], [-1.38, 4.96, 38.18], [0.8, 5.54, 37.04], [1.58, 3.14, 36.77], [-0.6, 4.51, 35.25], [-1.38, 6.92, 34.98], [0.79, 3.59, 33.84], [-0.51, 6.36, 32.67], [-1.81, 1.41, 31.51], [2.42, 4.5, 31.35], [0.3, 5.8, 29.66], [-2.27, 5.54, 29.64], [1.85, 4.87, 28.31], [-4.68, 8.99, 43.69], [-6.16, 4.15, 42.37], [-1.89, 7.22, 42.4], [-4.1, 8.61, 40.68], [-6.59, 8.27, 40.51], [-2.66, 7.71, 39.34], [-5.73, 7.7, 38.18], [-3.55, 8.29, 37.04], [-2.77, 5.88, 36.77], [-4.95, 7.26, 35.25], [-5.73, 9.66, 34.98], [-3.56, 6.34, 33.84], [-4.84, 9.08, 32.69], [-6.14, 4.15, 31.5], [-1.9, 7.27, 31.27], [-4.11, 8.59, 29.63], [-6.62, 8.29, 29.67], [-2.64, 7.6, 28.3], [-2.06, 3.49, 43.69], [-0.08, 4.15, 42.37], [0.73, 1.73, 42.4], [-1.48, 3.12, 40.68], [-3.97, 2.77, 40.51], [-0.04, 2.22, 39.34], [-3.11, 2.21, 38.18], [-0.94, 2.79, 37.04], [-0.16, 0.39, 36.77], [-2.33, 1.77, 35.25], [-3.11, 4.17, 34.98], [-0.94, 0.85, 33.84], [-2.24, 3.6, 32.68], [-0.07, 4.15, 31.52], [0.69, 1.75, 31.35], [-1.4, 3.1, 29.68], [-3.98, 2.78, 29.47], [0.1, 2.09, 28.31], [-6.41, 6.24, 43.69], [-4.43, 6.9, 42.37], [-3.62, 4.47, 42.4], [-5.83, 5.87, 40.68], [-8.32, 5.52, 40.51], [-4.39, 4.96, 39.34], [-7.46, 4.96, 38.18], [-5.29, 5.54, 37.04], [-4.5, 3.14, 36.77], [-6.68, 4.51, 35.25], [-7.46, 6.92, 34.98], [-5.29, 3.59, 33.84], [-6.57, 6.34, 32.69], [-4.42, 6.9, 31.52], [-3.67, 4.46, 31.28], [-5.82, 5.88, 29.63], [-8.35, 5.53, 29.66], [-4.3, 4.98, 28.29]], "relaxed_positions_A": [[-1.98, 1.71, 6.71], [0.88, 4.24, 7.02], [-4.17, 3.47, 7.61], [-1.69, 8.72, 8.2], [0.48, 3.57, 7.9], [-2.67, 8.48, 8.8], [0.05, 2.89, 8.77], [-4.85, 10.65, 9.33], [-2.33, 5.38, 9.31], [0.81, 6.29, 9.72], [-5.34, 6.15, 10.05], [-2.66, 1.73, 10.43], [-5.33, 7.17, 10.63], [-2.66, 2.66, 11.15], [-5.31, 8.18, 11.23], [0.38, 3.62, 11.85], [-2.23, 9.09, 11.9], [-7.83, 5.94, 12.47], [-1.75, 5.94, 12.47], [-2.64, 5.51, 13.12], [-0.03, 0.02, 13.12], [-3.54, 5.08, 13.77], [2.55, 5.08, 13.77], [-5.68, 7.43, 14.38], [-3.07, 1.94, 14.38], [-0.03, 2.87, 14.99], [-2.64, 8.36, 14.99], [-0.03, 3.86, 15.64], [-6.11, 3.86, 15.64], [-0.03, 4.85, 16.29], [-6.11, 4.85, 16.29], [-0.45, 0.29, 16.9], [-3.07, 5.78, 16.9], [-5.22, 8.13, 17.51], [-2.6, 2.63, 17.51], [-3.5, 2.21, 18.16], [-6.11, 7.7, 18.16], [-0.92, 7.27, 18.81], [-7.0, 7.27, 18.81], [-3.07, 9.62, 19.42], [-0.45, 4.13, 19.42], [2.59, 5.06, 20.03], [-3.5, 5.06, 20.03], [-0.88, 0.56, 20.68], [-3.5, 6.05, 20.68], [-0.87, 1.53, 21.34], [-3.5, 7.03, 21.32], [-6.5, 7.99, 21.89], [-3.93, 2.47, 21.91], [-5.89, 4.95, 22.57], [0.27, 4.89, 22.64], [-0.86, 4.69, 22.9], [-6.83, 4.47, 23.11], [-1.99, 4.5, 23.18], [-4.29, 9.49, 23.64], [-3.99, 6.56, 24.64], [-0.98, 0.59, 24.66], [-5.95, 7.72, 27.2], [-0.66, 7.52, 25.08], [-6.51, 7.91, 26.18], [-0.26, 7.64, 26.17], [1.65, 2.58, 25.15], [-3.26, 2.24, 27.25], [-1.07, 4.43, 26.06], [-0.39, 6.11, 43.48], [-1.88, 1.28, 42.15], [2.4, 4.35, 42.19], [0.19, 5.74, 40.47], [-2.31, 5.39, 40.29], [1.62, 4.84, 39.12], [-1.44, 4.83, 37.96], [0.73, 5.41, 36.82], [1.51, 3.01, 36.55], [-0.66, 4.39, 35.03], [-1.45, 6.79, 34.76], [0.73, 3.47, 33.62], [-0.57, 6.23, 32.48], [-1.87, 1.28, 31.29], [2.38, 4.35, 31.08], [0.2, 5.71, 29.51], [-2.34, 5.42, 29.38], [1.71, 4.84, 28.11], [-4.74, 8.86, 43.48], [-6.23, 4.03, 42.15], [-1.95, 7.09, 42.19], [-4.16, 8.49, 40.47], [-6.65, 8.14, 40.29], [-2.73, 7.58, 39.12], [-5.79, 7.58, 37.96], [-3.62, 8.16, 36.82], [-2.84, 5.76, 36.55], [-5.01, 7.13, 35.03], [-5.8, 9.54, 34.76], [-3.62, 6.21, 33.62], [-4.91, 8.97, 32.48], [-6.21, 4.02, 31.3], [-1.96, 7.12, 31.08], [-4.11, 8.48, 29.49], [-6.66, 8.15, 29.29], [-2.69, 7.51, 28.09], [-2.13, 3.37, 43.48], [-0.15, 4.03, 42.15], [0.66, 1.6, 42.19], [-1.55, 3.0, 40.47], [-4.04, 2.65, 40.29], [-0.11, 2.09, 39.12], [-3.18, 2.08, 37.96], [-1.0, 2.67, 36.82], [-0.22, 0.26, 36.55], [-2.4, 1.64, 35.03], [-3.18, 4.05, 34.76], [-1.01, 0.72, 33.62], [-2.3, 3.47, 32.48], [-0.12, 4.02, 31.31], [0.66, 1.61, 31.07], [-1.5, 3.01, 29.52], [-4.05, 2.67, 29.29], [-0.09, 1.99, 28.14], [-6.48, 6.11, 43.48], [-4.5, 6.77, 42.15], [-3.69, 4.35, 42.19], [-5.9, 5.74, 40.47], [-8.39, 5.39, 40.29], [-4.46, 4.84, 39.12], [-7.53, 4.83, 37.96], [-5.35, 5.41, 36.82], [-4.57, 3.01, 36.55], [-6.75, 4.39, 35.03], [-7.53, 6.79, 34.76], [-5.36, 3.47, 33.62], [-6.65, 6.22, 32.48], [-4.48, 6.77, 31.29], [-3.71, 4.35, 31.08], [-5.86, 5.7, 29.49], [-8.41, 5.4, 29.37], [-4.39, 4.84, 28.07]], "largest_force_eV_per_A": 0.066}, "notes_on_the_results": {"warnings": ["CsN₃'s bare levels, and so the dipole, are those of its partly filled plane, and may be far from a real surface's. So may the line-up, where the crystals hardly bond.", "The joined cell has rearranged, moving an atom of N in CsN₃ by 2.4 Å, and another search could end elsewhere.", "Alone, the slab of CsN₃ has rearranged, moving an atom of N by 1.8 Å, much as in the joined cell. Its bare levels are that slab's, and the work is measured against it."]}, "run_times": ["structure search with the learned potential PET-MAD and D3 (136 atoms): 483 s on 16 vCPUs (AMD EPYC).", "r²SCAN+rVV10 potentials and edges of a bulk crystal in our DFT code (8 atoms): 6 s on 16 vCPUs (AMD EPYC).", "HSE06 band edges of a bulk crystal in our DFT code (8 atoms): 7 s on 16 vCPUs (AMD EPYC).", "r²SCAN+rVV10 relaxation of a slab in our DFT code, 5 runs (64 to 136 atoms): 49 to 1,075 s each on 16 vCPUs (AMD EPYC, Intel Xeon).", "r²SCAN+rVV10 single point of a slab in our DFT code, 5 runs (64 to 136 atoms): 58 to 406 s each on 16 vCPUs (Intel Xeon)."]}